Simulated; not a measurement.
{"reaction": "Mo(N(CH3)2)4 + SiH(CH3)3 → MoH(N(CH3)2)3 + Si(CH3)3(N(CH3)2)", "what": "Exchange of ligands in the gas: N(CH3)2 on Mo changes places with H on the Si of SiH(CH3)3.", "about": "One reaction of two uncharged molecules in the gas. The first is a precursor for atomic layer or chemical vapour deposition, a fragment of one or the product of its earlier exchanges, and the other a co-reactant, etchant, by-product or radical that it may meet. Such reactions run where doses overlap, and are only analogues of those on a surface. The reaction was listed by rule, so the same pair may react faster in another way, and its molecules may never have been made. Each is taken as a monomer, though some, such as BH3 and many of Al's, dimerise. Formulas show which atoms are joined, and no multiple bonds.", "method": {"program": "PySCF 2.15.1, in Gaussian basis sets with density fitting. Elements beyond Kr have scalar-relativistic core potentials, and lighter ones no relativity.", "search": "The learned potential OrbMol-v2 searched each molecule's shapes, conformers and spins. It sought the path from random guesses with the bonds half made, and by drawing the free molecules together, and followed each saddle down on both sides. Isomers of one complex are taken to interconvert freely.", "structures": "The lowest few forms of each molecule and the lowest path's saddles were relaxed in ωB97X-D3(BJ), in def2-TZVP with def2-SVP on C and H. So were that path's intermediates, and the reactants' complex and the deepest one where the potential binds them by over 34 kJ/mol, in one whole spin. That functional also gave the harmonic vibrations (by finite differences), the dipoles, the Mayer bond orders and the Hirshfeld charges, whose free atoms are spherical, spin-restricted Hartree–Fock ones. A structure that is marked as repeated is ωB97X-V's instead, as are its vibrations.", "energies": "Single points on those structures in def2-TZVPD, with no counterpoise correction. ωB97M-V is the main method, and each molecule has the spin that is lowest in it. Open shells are unrestricted, and so is a singlet saddle, pair's complex or molecule with a partly filled d shell, where ωB97X-D3(BJ) finds that lower. Those states were tested for stability only in that functional, from which the others start. The d⁰ molecules of Cr, Ru and Os were tested too, unless a doubt says otherwise, but are taken as open shells only where all four functionals prefer that by 8 kJ/mol or more, since exact exchange favours it. Other singlet molecules are restricted and untested. r²SCAN has no exact exchange, and usually puts barriers too low. Spin–orbit coupling is left out, but for the levels of free O, OH and halogen atoms, which are from separate first-order PBE0 runs in our DFT code.", "thermal_terms": "Ideal gases at 1 bar, of rigid rotors with unscaled harmonic vibrations, each in one conformer. The entropy of modes under about 100 cm⁻¹ is damped by Grimme's formula. All the methods share these terms.", "rates": "Transition-state theory from the free reactants over each saddle, with Eckart's tunnelling. That is in series with their meeting, as hard spheres 5 Å across, and with the products' parting, by detailed balance with such a meeting (or for a single product, with its falling apart at kT/h). They're forward rates, in the limit of high pressure, with any complex in a steady state. An error of 10 kJ/mol changes one eightfold at 300 °C. The shared entropies' error can be tenfold too, and isn't in the spread."}, "known_errors": ["Against measurements on small molecules, ωB97M-V missed three of our five marks. Its reaction enthalpies are off by 7 kJ/mol on average (8%) in 27 cases with no transition metal, which passed, and by 20 (24%) in 14 with one, which missed. Its 16 rates of abstraction are off threefold on average, which passed. Its 12 other rates are off twentyfold, and their changes between like cases by 106%, which missed. The worst are its only two of transition metals: Ti(NMe2)4 with NH3 is ten million times too slow, for no known reason, and Fe(CO)4 with H2, which changes spin, 20,000 times too fast. Its 20 activation energies are off by 7 kJ/mol (42%), which missed. In that order CCSD(T), which lacks that Ti case, is off by 6%, 16%, elevenfold, eightfold and 21%. Four more cases have no calculated rate. Nearly all the rates are of silanes and germanes, and none is of Mo, W, Ru, Rh or Ir, nor of an exchange between centres, a silylation, an addition to an oxo or a transfer of O.", "In 47 random cases with a rate, most of them small, a separate search from other random starts gave one over ten times higher in 1 (2%), by 300,000 times, and over ten times lower in 2.", "DFT refines only the potential's lowest saddle for a stage, unless that fails. "], "molecules": {"Mo(N(CH3)2)4": {"spin": "singlet", "reacting_bonds": ["Mo–N 1.93 Å, order 0.96"], "charges_e": ["Mo +0.64"], "dipole_D": 0.0, "symmetry_number": 4}, "SiH(CH3)3": {"spin": "singlet", "reacting_bonds": ["Si–H 1.49 Å, order 0.94"], "charges_e": ["Si +0.36"], "dipole_D": 0.64, "symmetry_number": 3}, "MoH(N(CH3)2)3": {"spin": "triplet", "other_spins_over_it_kJ_mol": {"singlet": {"ωB97M-V": 5.2, "PW6B95-D3(BJ)": 2.6, "PBE0-D3(BJ)": 12.9, "r²SCAN-D4": 16.4}}, "reacting_bonds": ["Mo–H 1.69 Å, order 0.92"], "charges_e": ["Mo +0.62"], "dipole_D": 2.11, "symmetry_number": 3}, "Si(CH3)3(N(CH3)2)": {"spin": "singlet", "reacting_bonds": ["Si–N 1.74 Å, order 1.07"], "charges_e": ["Si +0.41"], "dipole_D": 0.31, "symmetry_number": 1}}, "reaction_enthalpy_at_298_K_kJ_mol": {"ωB97M-V": 20.3, "PW6B95-D3(BJ)": 31.4, "PBE0-D3(BJ)": 21.5, "r²SCAN-D4": 18.6, "range": "12.8 kJ/mol, 56% of their mean size", "signs": "agree"}, "of_which_zero_point_kJ_mol": -6.0, "reaction_entropy_at_298_K_J_mol_K": 51.6, "ωB97M-V_reaction_free_energy_at_1_bar_kJ_mol": {"100 °C": 1.2, "200 °C": -3.8, "300 °C": -8.8, "400 °C": -13.8}, "paths": [{"whole_spin": "singlet", "tries": 176, "path": "The lowest found. A lower one may exist.", "stages": [{"repeated": "So it was repeated in ωB97X-V, which gave any structure and vibrations here. ", "saddle_between": "the reactants' complex and the products' complex, by descents on the potential, whose saddle is like this one", "imaginary_mode_cm-1": "70i", "enthalpy_over_the_free_reactants_at_298_K_kJ_mol": {"ωB97M-V": 36.1, "PW6B95-D3(BJ)": 39.7, "PBE0-D3(BJ)": 47.7, "r²SCAN-D4": 42.2, "range": "11.6 kJ/mol, 28% of their mean size", "signs": "agree"}, "of_which_zero_point_kJ_mol": 9.7, "entropy_at_298_K_J_mol_K": -220.4, "parting": ["Mo–N 2.15 Å, order 0.53", "Si–H 1.68 Å, order 0.51"], "forming": ["Mo–H 1.85 Å, order 0.39", "Si–N 1.96 Å, order 0.61"], "other_bonds_between_the_two": ["Mo–Si 3.00 Å, order 0.16"], "charge_on_the_first_reactants_atoms_e": 0.16, "structure_Å": "Mo 0.00 0.00 0.00; C -0.93 -2.59 1.02; H -0.17 -3.27 1.44; H -1.22 -1.88 1.81; H -1.82 -3.20 0.77; N -0.43 -1.89 -0.16; C 0.02 -2.85 -1.15; H 0.41 -2.35 -2.04; H -0.81 -3.52 -1.46; H 0.82 -3.50 -0.74; C 0.38 2.73 -1.10; H 1.46 2.49 -1.08; H 0.21 3.54 -1.83; H 0.09 3.10 -0.10; N -0.40 1.53 -1.46; C -1.81 1.90 -1.62; H -2.16 2.48 -0.75; H -1.96 2.51 -2.53; H -2.44 1.00 -1.71; C 3.04 0.15 0.32; H 3.68 0.90 0.83; H 2.99 0.39 -0.75; H 3.54 -0.84 0.43; N 1.70 0.13 0.91; C 1.78 -0.16 2.34; H 2.36 0.63 2.87; H 0.78 -0.20 2.78; H 2.29 -1.12 2.53; C -1.07 1.88 2.13; H -1.39 1.65 3.17; H 0.00 2.14 2.15; H -1.65 2.78 1.81; N -1.30 0.74 1.26; C -2.71 0.37 1.24; H -3.05 0.04 2.24; H -3.36 1.22 0.95; H -2.89 -0.45 0.53; C -1.07 -0.50 -3.50; H -1.57 -1.05 -2.69; H -0.75 -1.23 -4.26; H -1.83 0.15 -3.98; Si 0.41 0.52 -2.93; H 0.99 -0.22 -1.54; C 0.52 2.06 -4.06; H 1.45 2.64 -3.89; H 0.56 1.70 -5.10; H -0.33 2.77 -3.99; C 1.99 -0.32 -3.64; H 2.00 -0.30 -4.75; H 2.09 -1.37 -3.31; H 2.90 0.21 -3.30"}]}, {"whole_spin": "triplet", "tries": 260, "path": "The lowest found. A lower one may exist.", "stages": [{"saddle_between": "the reactants' complex and an intermediate with both the old and the new bonds, by descents in DFT", "imaginary_mode_cm-1": "61i", "enthalpy_over_the_free_reactants_at_298_K_kJ_mol": {"ωB97M-V": 77.4, "PW6B95-D3(BJ)": 71.8, "PBE0-D3(BJ)": 76.2, "r²SCAN-D4": 74.7, "range": "5.6 kJ/mol, 7% of their mean size", "signs": "agree"}, "of_which_zero_point_kJ_mol": 12.3, "entropy_at_298_K_J_mol_K": -194.4, "parting": ["Mo–N 2.07 Å, order 0.63", "Si–H 1.54 Å, order 0.65"], "forming": ["Mo–H 2.00 Å, order 0.26", "Si–N 2.44 Å, order 0.19"], "other_bonds_between_the_two": ["Mo–Si 3.04 Å, order 0.16"], "charge_on_the_first_reactants_atoms_e": 0.03, "spin_on_them": 1.95, "structure_Å": "Mo 0.00 0.00 0.00; C -1.43 -0.98 -2.47; H -0.40 -1.18 -2.78; H -1.94 -0.44 -3.30; H -1.94 -1.95 -2.34; N -1.48 -0.19 -1.25; C -2.85 0.12 -0.87; H -3.35 0.75 -1.64; H -3.45 -0.81 -0.78; H -2.88 0.64 0.09; C 1.38 1.55 -1.96; H 2.28 1.93 -2.47; H 0.70 2.42 -1.81; H 0.88 0.85 -2.64; N 1.72 0.90 -0.70; C 2.45 1.82 0.15; H 2.58 1.41 1.16; H 1.94 2.80 0.24; H 3.46 2.02 -0.27; C 0.42 -2.54 1.61; H -0.41 -3.28 1.62; H 1.05 -2.77 0.75; H 1.02 -2.70 2.53; N -0.10 -1.18 1.55; C -1.01 -0.95 2.66; H -0.48 -0.94 3.63; H -1.54 0.00 2.54; H -1.77 -1.76 2.71; C -1.28 2.77 0.21; H -0.53 3.58 0.05; H -2.13 3.22 0.75; H -1.63 2.45 -0.78; N -0.72 1.65 0.94; C -0.15 2.09 2.20; H 0.52 2.96 2.07; H 0.44 1.29 2.67; H -0.94 2.40 2.92; C 3.34 -0.69 -2.59; H 4.13 -1.39 -2.88; H 3.79 0.29 -2.39; H 2.66 -0.58 -3.45; Si 2.47 -1.40 -1.09; H 0.93 -1.40 -1.08; C 2.55 -3.26 -1.48; H 2.09 -3.48 -2.45; H 3.60 -3.59 -1.54; H 2.05 -3.89 -0.73; C 3.35 -1.20 0.55; H 3.82 -2.16 0.85; H 2.68 -0.90 1.37; H 4.14 -0.44 0.47"}]}], "rates": {"whole_spin": "singlet", "°C": [100, 200, 300, 400], "log10_rate_constant_cm3_per_molecule_and_s": {"ωB97M-V": [-22.9, -21.5, -20.6, -19.9], "PW6B95-D3(BJ)": [-23.4, -21.9, -20.9, -20.2], "PBE0-D3(BJ)": [-24.5, -22.8, -21.7, -20.8], "r²SCAN-D4": [-23.7, -22.2, -21.2, -20.4], "range": [1.6, 1.3, 1.1, 0.9]}, "ωB97M-V_log10_chance_per_collision": [-13.4, -12.1, -11.2, -10.5], "ωB97M-V_limited_at_300_°C_by": "a saddle", "ωB97M-V_tunnelling_factor_at_the_highest_saddle": [1.0, 1.0, 1.0, 1.0]}, "doubts": ["Some of these results are doubtful; see the notes after them."], "notes_on_the_results": {"doubts": ["In DFT the triplet path stops at an intermediate, and the rest of the way wasn't followed, so a higher saddle may have been missed.", "The rate is the singlet path's, which the products in their lowest spins can reach only by a change of spin. That crossing wasn't calculated, and can make it far slower, unless they can first form in that spin at little cost."]}, "run_times": ["search over shapes, conformers and spins, with the learned potential OrbMol-v2, 2 runs (29 to 37 atoms): 200 to 236 s each on 16 vCPUs (AMD EPYC).", "ωB97X-D3(BJ) relaxations and vibrations, and single points in four functionals, in PySCF, 2 runs (29 to 37 atoms): 5,062 to 9,004 s each on 16 vCPUs (AMD EPYC).", "search over shapes, conformers and spins, with the learned potential OrbMol-v2, 2 runs (14 to 22 atoms): 17 to 74 s each on 4 vCPUs (AMD EPYC, Intel Xeon).", "ωB97X-D3(BJ) relaxations and vibrations, and single points in four functionals, in PySCF (14 atoms): 213 s on 4 vCPUs (AMD EPYC).", "ωB97X-D3(BJ) relaxations and vibrations, and single points in four functionals, in PySCF (22 atoms): 660 s on 8 vCPUs (AMD EPYC).", "search for a reaction's path, with the learned potential OrbMol-v2, 2 runs (51 atoms): 4,561 to 7,228 s each on 16 vCPUs (AMD EPYC).", "ωB97X-D3(BJ) saddle search and vibrations, and single points in four functionals, in PySCF (51 atoms): 22,183 s on 32 vCPUs (Intel Xeon).", "ωB97X-V saddle search and vibrations, and single points in four functionals, in PySCF (51 atoms): 29,863 s on 32 vCPUs (AMD EPYC).", "search for a reaction's path, with the learned potential OrbMol-v2, 2 runs (51 atoms): 3,955 to 5,183 s each on 32 vCPUs (AMD EPYC).", "a saddle search in PySCF, with no result as it passed its time limit: 60,004 s on 32 vCPUs (AMD EPYC).", "ωB97X-D3(BJ) saddle search and vibrations, and single points in four functionals, in PySCF (51 atoms): 54,800 s on 60 vCPUs (AMD EPYC).", "a repeat in ωB97X-V in PySCF, with no result as it passed its time limit: 60,004 s on 32 vCPUs (Intel Xeon)."]}